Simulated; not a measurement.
{"material": "Fd-3m Bi₂Ru₂O₇(110) on P-4m2 InGaAs₂(100) [zincblende (110)]", "family": "metals on semiconductors and insulators", "design": {"substrate": "InGaAs2", "film": "Bi2Ru2O7", "fit": 1}, "method": "One abrupt interface between two stoichiometric slabs in vacuum, at 0 K, with the film strained to the substrate. Indices are on the axes of each space group's standard setting. Each crystal was relaxed beforehand in r²SCAN+rVV10 in VASP. The learned potential PET-MAD ranked its faces and endings, and with D3 chose the arrangement, and but for magnetic metals and some other magnets set the film's thinning and inner displacements and each slab's far face, which DFT holds as they are. r²SCAN+rVV10 in our DFT code (PAW, 480 eV, dipole correction) relaxed up to 6 Å on each side of the interface, and the same atoms of each slab alone, for up to three pairs of endings. The values are those of the pair with the highest work of separation less the cost of its two cuts, which is the potential's less what the bare slabs gain in DFT. That pair's bare film is then compared, by its shape, with a table, made once beforehand, of the substrates that this library's calculations relaxed for the same cut of its face. Here the most like of them lies clearly above the lowest in a cell that tiles this one, of those with no more paired anions. So the film is also started from that lowest slab, strained to fit, and relaxed and run in the same way as the search's. It ends 0.10 J/m² lower, so the work of separation, the film's bare levels and the dipole are that film's. Band edges are those of the unstrained bulk crystals in HSE06, plus any spin–orbit shift, lined up by the atoms' potentials in each slab's middle, and followed to the interface along any field there. The spin–orbit shifts of InGaAs₂ are from r²SCAN in VASP.", "check_against_measurements": {"summary": "The barriers were compared with published measurements on 249 pairs, whatever face was measured and with a pair's two barriers related by its measured gap, and were 0.45 eV off for electrons and 0.53 for holes (root mean square), with the largest misses on wide gaps. Their differences between two substrates under one metal beat predicting none, though for electrons only narrowly without the gaps of over 5 eV, but those between two metals on one substrate didn't: they were 0.44 eV off against 0.38, though 70% of those measured at 0.2 eV or more had the right sign. The works were compared with those of 62 pairs, mostly from liquid drops on ceramics or glass and then raised by 28% (the median by which the solid metals' calculated surface energies exceed their liquids' measured surface tensions), and were 0.76 J/m² too high on average, most of all on nitrides, SiC and diamond, and their differences were worse than predicting none (1.04 against 0.54 J/m²). The dipole is unchecked. Where two metals' barriers were calculated to differ by 0.65 eV or more, the measured difference was typically a third of that, so a ranking of metals is the calculation's, and may not hold in real contacts. The 25 electron barriers that were calculated at 0.6 eV or less, with 1.5 eV or more for holes, were 0.5 eV too low on average. About a fifth of the library was added after this comparison: most of its magnets, ordered alloys and semimetals, every crystal of over 24 atoms, and those with Pr, Nd or a noble gas. Eleven electron barriers with those metals, seven of them Cr's, were then 0.77 eV off, or 0.43 without Cr on BN, which was 2.2 eV too low. Three more were stopped unfinished.", "properties": {"electron barrier": {"bar": "missed, with an error in a change of substrate of 0.63 eV, against a bar of 0.40 and 1.31 for predicting no change", "least_change_taken_as_resolved": "0.65 eV"}, "hole barrier": {"bar": "missed, with an error in a change of substrate of 0.80 eV, against a bar of 0.40 and 1.71 for predicting no change", "least_change_taken_as_resolved": "0.8 eV"}}, "failed": {"a barrier's change between two metals on one substrate": "an error of 0.44 eV, against a bar of 0.40 and 0.38 for predicting no change", "work of separation": "an error in a change of 1.04 J/m², against a bar of 0.45 and 0.54 for predicting no change"}}, "known_limit": "Against measurements of liquid metals on crystals with a gap, this method's works of separation did worse than predicting no change. They are those of ideal, clean faces, and can be many times the measured ones, above all on diamond, SiC and nitrides.", "warnings": ["Under this face, InGaAs₂'s ordered cell has planes with unlike shares of In and Ga, where a random alloy's are alike. So its bare levels and the values belong to this ordering and ending, and needn't be the alloy's.", "InGaAs₂ is a small ordered cell, which stands for a crystal whose mixed atoms are usually disordered. Its gap and band edges may differ from a random one's by a few tenths of an eV.", "Nothing tests how far the two crystals would react in time, or whether this interface could be grown. Other faces, endings or oxygen contents can give very different values."], "caution": "Some of these results are doubtful; see the notes after them.", "substrate": {"formula": "InGaAs2", "space_group": "P-4m2", "lattice_lengths_A": [4.129, 4.129, 5.929], "face": "(100)", "cells_in_the_ending": 1, "outer_planes_before_relaxing": "GaAs, InAs at 2.1 Å", "on_the_relaxed_bare_face": "each element's outermost atom lies at a depth of 0.0 Å for As, 0.8 Å for Ga and 2.2 Å for In", "hse06_gap_eV": 0.56, "r2scan_rvv10_gap_without_spin_orbit_coupling_eV": 0.33, "spin_orbit_coupling_included": true, "bare_ionisation_energy_eV": 5.18, "bare_electron_affinity_eV": 4.62}, "film": {"formula": "Bi2Ru2O7", "space_group": "Fd-3m", "lattice_lengths_A": [10.266, 10.266, 10.266], "face": "(110)", "cells_in_the_ending": 1, "outer_planes_before_relaxing": "Bi₂Ru₂O₆, O₄ at 1.5 Å, Bi₂Ru₂ at 1.8 Å, O₄ at 2.2 Å", "on_the_relaxed_bare_face": "each element's outermost atom lies at a depth of 0.0 Å for Bi, 0.5 Å for O and 1.5 Å for Ru", "note": "The lattice lengths are the unstrained crystal's, and the bare levels the strained film's.", "bare_work_function_eV": 4.51}, "fit": "1 cell of Bi₂Ru₂O₇(110) on 3 of InGaAs₂(100), with [1-10] along [011], in 73.4 Å² and 160 atoms; the film is strained by +0.0% and −1.5% in the plane and +1.3% along its normal", "values": {"electron_barrier_eV": 0.01, "hole_barrier_eV": 0.55, "work_of_separation_J_per_m2": 1.03, "shortest_distance_across_A": 1.8, "interface_dipole_eV": -0.12}, "standard_errors": {"electron_barrier_eV": 0.2, "hole_barrier_eV": 0.2, "interface_dipole_eV": 0.2}, "definitions": {"electron_barrier_eV": "The substrate's conduction edge less the Fermi level.", "hole_barrier_eV": "The Fermi level less the substrate's valence edge.", "work_of_separation_J_per_m2": "The energy to part the interface into two relaxed slabs, with the film still strained.", "shortest_distance_across_A": "The shortest distance between an atom of the substrate and one of the film.", "interface_dipole_eV": "How far joining raises the film's levels against the substrate's, from where a common vacuum level puts them.", "standard_errors": "Rough allowances for tied endings, a field in a slab, charge in r²SCAN's bands or a semimetal's gap on the k-mesh. They aren't statistical, and leave out the method's own error."}, "search": ["the learned potential PET-MAD, with D3's dispersion, relaxed 96 placings of 6 pairs of endings, and has a work of separation of 1.11 J/m² for this one, against its own bare slabs", "InGaAs₂ ends, before relaxing and in one cell of its face, in GaAs, InAs at 2.1 Å", "Bi₂Ru₂O₇ ends, before relaxing and in one cell of its face, in Bi₂Ru₂O₆, O₄ at 1.5 Å, Bi₂Ru₂ at 1.8 Å, O₄ at 2.2 Å", "InGaAs₂'s indices are on its ordered cell's axes, and its (100) is the (110) face of its parent zincblende"], "other_endings": ["with Bi₂Ru₂O₇ ending in O₄, Bi₂Ru₂ at 0.3 Å, O₄ at 0.7 Å, Bi₂Ru₂O₆ at 2.2 Å, the search's own cells rank 0.31 J/m² behind in the same DFT, and that pair was taken no further", "with InGaAs₂ ending in InAs, GaAs at 2.1 Å and Bi₂Ru₂O₇ ending in O₄, Bi₂Ru₂ at 0.3 Å, O₄ at 0.7 Å, Bi₂Ru₂O₆ at 2.2 Å, the search's own cells rank 0.36 J/m² behind in the same DFT, and that pair was taken no further"], "bonding": "shortest distance across 1.80 Å (O–As, the film's atom first); contacts within 1.17 times their covalent radii and 0.7 Å of both atoms' shortest: O–As 1.4 per nm² at 1.80 Å, O–Ga 2.7 per nm² at 1.88–1.90 Å, Ru–As 2.7 per nm² at 2.47–2.95 Å, Ru–Ga 1.4 per nm² at 2.53 Å", "structure": {"cell_A": [[4.129, 5.929, 0.0], [-8.257, 5.929, 0.0], [0.0, 0.0, 51.2]], "symbols": "In As Ga As In As Ga As In As Ga As In As Ga As In As Ga As In As Ga As In As Ga As In As Ga As In As Ga As In As Ga As In As Ga As In As Ga As In As Ga As In As Ga As In As Ga As In As Ga As In As Ga As In As Ga As O O O O Bi Bi Ru Ru O O O O Bi Bi Ru Ru O O O O O O O O O O Bi Bi Ru Ru O O O O Bi Bi Ru Ru O O O O O O O O O O Bi Bi Ru Ru O O O O Bi Bi Ru Ru O O O O O O O O O O Bi Bi Ru Ru O O O O Bi Bi Ru Ru O O O O O O", "substrate_atoms": 72, "positions_from_the_learned_potential_A": [[-4.13, 5.51, 7.22], [-2.07, 10.03, 6.59], [-2.06, 8.91, 8.79], [-4.13, 7.53, 8.83], [-4.13, 5.92, 10.93], [-2.06, 10.24, 10.9], [-2.06, 8.89, 12.97], [-4.13, 7.53, 12.97], [-4.13, 5.93, 15.04], [-2.06, 10.26, 15.04], [-2.06, 8.89, 17.1], [-4.13, 7.53, 17.1], [-4.13, 5.93, 19.17], [-2.06, 10.26, 19.17], [-2.06, 8.89, 21.23], [-4.13, 7.53, 21.23], [-4.13, 5.93, 23.3], [-2.06, 10.26, 23.3], [-2.05, 8.84, 25.29], [-4.13, 7.52, 25.37], [-4.09, 5.88, 27.41], [-2.07, 10.28, 27.27], [-2.05, 8.73, 29.07], [-4.08, 7.37, 29.54], [-4.13, 11.44, 7.22], [2.06, 4.1, 6.59], [2.07, 2.98, 8.79], [0.0, 1.6, 8.83], [-4.13, 11.85, 10.93], [2.06, 4.31, 10.9], [2.06, 2.96, 12.97], [0.0, 1.6, 12.97], [0.0, 0.0, 15.04], [2.06, 4.33, 15.04], [2.06, 2.96, 17.1], [0.0, 1.6, 17.1], [0.0, 0.0, 19.17], [2.06, 4.33, 19.17], [2.06, 2.96, 21.23], [0.0, 1.6, 21.23], [0.0, 0.0, 23.3], [2.06, 4.33, 23.3], [2.08, 2.99, 25.39], [0.0, 1.65, 25.31], [-4.14, 11.83, 27.27], [2.04, 4.36, 27.51], [-5.95, 8.85, 29.51], [0.11, 1.56, 29.32], [-0.01, 5.51, 7.22], [-2.07, 4.1, 6.59], [-2.06, 2.98, 8.79], [0.0, 7.53, 8.83], [0.0, 5.92, 10.93], [-2.06, 4.31, 10.9], [-2.06, 2.96, 12.97], [0.0, 7.53, 12.97], [-0.0, 5.93, 15.04], [-2.06, 4.33, 15.04], [-2.06, 2.96, 17.1], [0.0, 7.53, 17.1], [-0.0, 5.93, 19.17], [-2.06, 4.33, 19.17], [-2.06, 2.96, 21.23], [0.0, 7.53, 21.23], [-0.0, 5.93, 23.3], [-2.06, 4.33, 23.3], [-2.08, 2.97, 25.38], [0.01, 7.48, 25.41], [-0.05, 5.99, 27.58], [-2.03, 4.3, 27.49], [-2.22, 2.85, 29.49], [-0.07, 7.47, 29.74], [-3.22, 9.73, 44.54], [-0.61, 8.78, 44.61], [-2.88, 5.02, 44.53], [-4.64, 7.23, 44.61], [-0.71, 5.64, 44.32], [-7.51, 6.06, 44.32], [-4.97, 9.02, 44.11], [-2.95, 3.12, 44.1], [1.56, 2.8, 43.62], [-1.01, 3.55, 43.86], [1.48, 7.31, 43.6], [3.02, 5.08, 43.84], [-3.93, 6.16, 42.88], [-1.84, 9.1, 42.85], [0.22, 3.08, 42.4], [2.18, 6.11, 42.39], [-1.7, 6.78, 42.82], [-6.15, 5.49, 42.8], [-0.13, 1.09, 42.44], [0.44, 5.11, 42.45], [-3.6, 3.67, 42.39], [-4.25, 8.57, 42.4], [-1.02, 3.5, 40.95], [1.4, 2.59, 40.86], [2.99, 5.07, 40.94], [1.34, 7.09, 40.85], [-6.91, 6.04, 40.61], [-0.97, 6.24, 40.59], [-2.94, 3.16, 40.58], [-4.95, 9.04, 40.58], [-0.65, 8.55, 40.22], [-3.14, 9.55, 40.18], [-4.83, 7.11, 40.2], [-3.08, 5.04, 40.16], [2.21, 6.18, 38.89], [0.24, 3.14, 38.94], [-1.88, 9.07, 38.79], [-3.96, 6.08, 38.8], [0.2, 0.92, 38.8], [0.14, 5.36, 38.8], [-2.29, 7.14, 38.83], [-5.6, 5.03, 38.86], [-5.61, 9.47, 38.8], [-2.3, 2.68, 38.8], [-3.1, 9.48, 37.3], [-0.68, 8.62, 37.29], [-3.09, 5.08, 37.28], [-4.78, 7.11, 37.28], [-0.79, 5.95, 36.86], [-7.18, 6.21, 36.85], [-4.98, 9.06, 36.97], [-2.91, 3.12, 36.95], [1.39, 2.65, 36.62], [-1.04, 3.62, 36.6], [1.39, 7.11, 36.61], [3.1, 5.07, 36.6], [-4.04, 6.16, 35.2], [-1.89, 9.09, 35.36], [0.2, 3.13, 35.2], [2.25, 6.12, 35.13], [-1.95, 6.87, 35.13], [-6.26, 5.41, 34.83], [-0.27, 1.25, 35.26], [0.58, 5.08, 35.18], [-3.6, 3.49, 35.16], [-4.32, 8.57, 35.07], [-1.07, 3.63, 33.74], [1.44, 2.78, 33.76], [3.03, 5.09, 33.51], [1.48, 7.13, 33.57], [-6.97, 5.91, 32.85], [-0.89, 6.09, 33.26], [-2.97, 3.17, 33.34], [-5.0, 9.03, 33.23], [-0.59, 8.54, 32.92], [-3.23, 9.61, 32.67], [-4.87, 7.06, 32.9], [-3.12, 5.11, 33.2], [2.15, 5.86, 31.61], [-0.01, 2.98, 31.95], [-1.86, 8.89, 31.54], [-3.88, 6.02, 31.61], [0.17, 0.28, 30.56], [0.13, 5.0, 31.56], [-2.28, 7.03, 31.79], [-5.48, 4.91, 31.53], [2.43, 3.64, 31.27], [-2.14, 3.25, 31.34]], "relaxed_positions_A": [[-4.13, 5.51, 7.22], [-2.07, 10.03, 6.59], [-2.06, 8.91, 8.79], [-4.13, 7.53, 8.83], [-4.13, 5.92, 10.93], [-2.06, 10.24, 10.9], [-2.06, 8.89, 12.97], [-4.13, 7.53, 12.97], [-4.13, 5.93, 15.04], [-2.06, 10.26, 15.04], [-2.06, 8.89, 17.1], [-4.13, 7.53, 17.1], [-4.13, 5.93, 19.17], [-2.06, 10.26, 19.17], [-2.06, 8.89, 21.23], [-4.13, 7.53, 21.23], [-4.13, 5.93, 23.3], [-2.06, 10.26, 23.3], [-2.06, 8.83, 25.28], [-4.15, 7.51, 25.38], [-4.12, 5.83, 27.39], [-2.09, 10.24, 27.27], [-2.11, 8.67, 29.09], [-4.14, 7.33, 29.51], [-4.13, 11.44, 7.22], [2.06, 4.1, 6.59], [2.07, 2.98, 8.79], [0.0, 1.6, 8.83], [-4.13, 11.85, 10.93], [2.06, 4.31, 10.9], [2.06, 2.96, 12.97], [0.0, 1.6, 12.97], [0.0, 0.0, 15.04], [2.06, 4.33, 15.04], [2.06, 2.96, 17.1], [0.0, 1.6, 17.1], [0.0, 0.0, 19.17], [2.06, 4.33, 19.17], [2.06, 2.96, 21.23], [0.0, 1.6, 21.23], [0.0, 0.0, 23.3], [2.06, 4.33, 23.3], [2.07, 3.0, 25.4], [-0.01, 1.65, 25.31], [-4.14, 11.82, 27.27], [2.02, 4.37, 27.51], [-5.96, 8.85, 29.53], [0.13, 1.56, 29.34], [-0.01, 5.51, 7.22], [-2.07, 4.1, 6.59], [-2.06, 2.98, 8.79], [0.0, 7.53, 8.83], [0.0, 5.92, 10.93], [-2.06, 4.31, 10.9], [-2.06, 2.96, 12.97], [0.0, 7.53, 12.97], [0.0, 5.93, 15.04], [-2.06, 4.33, 15.04], [-2.06, 2.96, 17.1], [0.0, 7.53, 17.1], [0.0, 5.93, 19.17], [-2.06, 4.33, 19.17], [-2.06, 2.96, 21.23], [0.0, 7.53, 21.23], [0.0, 5.93, 23.3], [-2.06, 4.33, 23.3], [-2.08, 2.99, 25.39], [0.01, 7.49, 25.4], [-0.06, 6.01, 27.57], [-2.03, 4.29, 27.49], [-2.23, 2.82, 29.52], [-0.1, 7.47, 29.74], [-3.22, 9.76, 44.53], [-0.61, 8.81, 44.6], [-2.88, 5.05, 44.52], [-4.64, 7.26, 44.6], [-0.71, 5.68, 44.31], [-7.51, 6.09, 44.31], [-4.97, 9.05, 44.1], [-2.95, 3.15, 44.09], [1.55, 2.83, 43.61], [-1.01, 3.58, 43.85], [1.48, 7.34, 43.59], [3.02, 5.12, 43.83], [-3.93, 6.19, 42.87], [-1.84, 9.13, 42.84], [0.22, 3.11, 42.39], [2.18, 6.15, 42.38], [-1.7, 6.82, 42.81], [-6.15, 5.52, 42.79], [-0.13, 1.12, 42.43], [0.44, 5.14, 42.44], [-3.6, 3.7, 42.38], [-4.25, 8.61, 42.39], [-1.02, 3.54, 40.94], [1.39, 2.62, 40.85], [2.99, 5.11, 40.93], [1.34, 7.13, 40.84], [-6.92, 6.07, 40.6], [-0.97, 6.27, 40.58], [-2.94, 3.19, 40.57], [-4.95, 9.07, 40.57], [-0.65, 8.58, 40.21], [-3.14, 9.58, 40.17], [-4.83, 7.15, 40.19], [-3.08, 5.07, 40.15], [2.21, 6.22, 38.88], [0.24, 3.17, 38.93], [-1.88, 9.1, 38.78], [-3.96, 6.11, 38.79], [0.2, 0.96, 38.79], [0.14, 5.39, 38.79], [-2.29, 7.17, 38.82], [-5.6, 5.06, 38.85], [-5.61, 9.5, 38.79], [-2.3, 2.71, 38.79], [-3.1, 9.52, 37.29], [-0.68, 8.66, 37.28], [-3.09, 5.12, 37.27], [-4.78, 7.15, 37.27], [-0.79, 5.99, 36.85], [-7.18, 6.24, 36.84], [-4.98, 9.1, 36.96], [-2.91, 3.15, 36.94], [1.39, 2.68, 36.61], [-1.04, 3.65, 36.59], [1.39, 7.14, 36.6], [3.1, 5.11, 36.59], [-4.01, 6.18, 35.2], [-1.89, 9.11, 35.31], [0.2, 3.17, 35.2], [2.24, 6.15, 35.13], [-1.91, 6.9, 35.11], [-6.19, 5.45, 34.89], [-0.24, 1.26, 35.21], [0.58, 5.12, 35.14], [-3.59, 3.52, 35.16], [-4.35, 8.62, 35.08], [-1.07, 3.68, 33.74], [1.42, 2.75, 33.73], [3.06, 5.14, 33.51], [1.47, 7.14, 33.53], [-6.99, 5.96, 32.94], [-0.87, 6.14, 33.23], [-2.97, 3.21, 33.35], [-4.99, 9.05, 33.25], [-0.62, 8.57, 32.99], [-3.15, 9.62, 32.81], [-4.83, 7.13, 32.93], [-3.15, 5.14, 33.18], [2.18, 5.87, 31.57], [-0.03, 3.01, 31.94], [-1.83, 9.0, 31.58], [-3.9, 6.09, 31.63], [0.24, 0.3, 30.61], [0.16, 5.02, 31.56], [-2.31, 7.12, 31.74], [-5.46, 4.95, 31.52], [2.46, 3.66, 31.28], [-2.16, 3.3, 31.34]], "largest_force_eV_per_A": 0.018}, "notes_on_the_results": {"warnings": ["The Fermi level has reached r²SCAN's own conduction band, whose carriers hold it back, so the barriers are less sure. The edges are read just behind the relaxed atoms.", "In the joined cell, through much of the slab of Bi₂Ru₂O₇, some distances between neighbours have changed by about 0.3 Å beyond any strain, so it may no longer have the structure that is named.", "The joined cell is the search's own, and wasn't started again from the lower bare film, so it may not be the lowest. A lower one would have a higher work, and could have another line-up and dipole.", "The comparison with measurements had each search's own bare slabs and joined cell, so it doesn't test a work that is found this way."]}, "run_times": ["structure search with the learned potential PET-MAD and D3 (160 atoms): 817 s on 16 vCPUs (AMD EPYC).", "r²SCAN+rVV10 potentials and edges of a bulk crystal in our DFT code (4 atoms): 6 s on 16 vCPUs (AMD EPYC).", "HSE06 band edges of a bulk crystal in our DFT code (4 atoms): 7 s on 16 vCPUs (AMD EPYC).", "r²SCAN+rVV10 relaxation of a slab in our DFT code, 7 runs (72 to 160 atoms): 135 to 1,181 s each on 16 vCPUs (AMD EPYC, Intel Xeon).", "r²SCAN+rVV10 single point of a slab in our DFT code, 3 runs (160 atoms): 300 to 418 s each on 60 vCPUs (Intel Xeon).", "r²SCAN+rVV10 single point of a slab in our DFT code, 4 runs (72 to 88 atoms): 143 to 301 s each on 16 vCPUs (AMD EPYC, Intel Xeon).", "r²SCAN+rVV10 relaxation of the film that starts from the table's slab in our DFT code (88 atoms): 561 s on 16 vCPUs (Intel Xeon).", "r²SCAN+rVV10 single point of the film that starts from the table's slab in our DFT code (88 atoms): 108 s on 16 vCPUs (Intel Xeon).", "HSE06 band edges of InGaAs₂, at listed points and over the zone, in our DFT code (4 atoms): 11 s on 16 vCPUs (Intel Xeon)."]}